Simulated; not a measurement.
{"formula": "CaP15", "space_group": "P-1", "property": "orbital make-up of the electronic states", "method": {"name": "r²SCAN+rVV10, with Löwdin's projections of the states", "program": "our DFT code", "known_error": "In our tests on 61 crystals, our DFT code and VASP agreed within 0.05 eV on a centre and 1 point on a share nine times in ten, but another choice of orbitals often changes a share by 10 to 60% of itself, and typically moves a centre by 0.1 eV, or by 0.3 for an early metal's d and 0.7 for a metal's p."}, "notes": ["Our DFT code projects the states on free atoms' orbitals, made orthogonal by Löwdin's method, and our own script averages over energy, so counts and shares are approximate.", "A shell's centre is the mean energy of the middle 80% of its filled states, over all its element's atoms, and its marks are the means around their 10% and 90% points. Its count includes its share of the bonds, so a formally empty shell has one too.", "Energies are from the Fermi level, and states are counted down to −17 eV. A shell may have gaps between its marks, so its centre is a mean and needn't be a level. Weight in a distant band can pull a mark far out, and the centre too.", "Densities of states are of both spins, and are converged to about 5%, except beside narrow peaks and in dips. Those at the Fermi level are averaged over about 0.1 eV, so beside a steep edge they take in its tail.", "The rest of the states lies in shells that aren't named, such as most elements' outer s, or in no orbital, as between the atoms. Most metals' empty p shells aren't projected on, so their neighbours' counts and shares take in part of that weight.", "The empty d shell of Ca is projected on for the shares, and not for the counts.", "The d shell of Ca is wide enough to take in part of the neighbours' states, so its weight at the Fermi level can be too high."], "values": {"filled_shells": {"P 3p": {"electrons_per_atom": 3.4, "centre_eV": -5.29, "lower_mark_eV": -11.4, "upper_mark_eV": -2.3}}, "states_at_the_fermi_level_per_eV_per_atom": 0.29, "mean_states_per_eV_per_atom_in_ranges_from_the_fermi_level": {"−1.5 to 0 eV": 0.044, "−0.3 to 0 eV": 0.16, "0 to 0.3 eV": 0.32, "0 to 1.5 eV": 0.49}, "shares_at_the_fermi_level_percent": {"P 3p": 69, "Ca 3d": 6, "the rest": 25}, "states_at_the_fermi_level_per_eV_per_atom_of_its_element": {"Ca 3d": 0.28, "P 3p": 0.21}}, "structure": {"cell": {"a": 6.789, "b": 9.123, "c": 11.32, "alpha": 93.41, "beta": 101.02, "gamma": 106.61}, "sites": [["Ca", "2i", 0.1983, 0.2183, 0.4878], ["P", "2i", 0.027, 0.8954, 0.1589], ["P", "2i", 0.0038, 0.3452, 0.9064], ["P", "2i", 0.0544, 0.4482, 0.3406], ["P", "2i", 0.0801, 0.7561, 0.7945], ["P", "2i", 0.1246, 0.9094, 0.3555], ["P", "2i", 0.2429, 0.5918, 0.2295], ["P", "2i", 0.2538, 0.4815, 0.6654], ["P", "2i", 0.2584, 0.8595, 0.6633], ["P", "2i", 0.3177, 0.9854, 0.0913], ["P", "2i", 0.3089, 0.4556, 0.8646], ["P", "2i", 0.3375, 0.6906, 0.9369], ["P", "2i", 0.3761, 0.2333, 0.1337], ["P", "2i", 0.3808, 0.8082, 0.3568], ["P", "2i", 0.4379, 0.0797, 0.7733], ["P", "2i", 0.4815, 0.705, 0.6658]], "relaxed_in": "r²SCAN+rVV10", "starting_structure": "a guess, made by putting other elements into another crystal's structure, and relaxing or resizing it with learned potentials"}, "ground_state": {"method": "r²SCAN+rVV10", "program": "our DFT code", "energy_above_hull_meV_per_atom": 39, "magnetic_order": "none"}, "notes_on_the_results": {"notes": ["Within 1.5 eV of the Fermi level the density of states, per eV and atom and averaged over about 0.1 eV, is highest (0.74) at the upper end of that range. Unaveraged, it is under 0.002, as in a gap or a very light band, from about −1.44 to −0.69 eV.", "The remaining notes are on the crystal's structure and ground state.", "The ground state's Fermi level lies about 0.7 eV above a gap of about 0.7 eV, with 2 electrons between them for every 32 atoms."]}, "run_times": {"this_property": ["Our DFT code, r²SCAN+rVV10 single point with density of states, 2 runs (32 atoms, 96 k-points, 528-point k-mesh for the density of states): 2.8 to 3.9 min each on 16 vCPUs.", "Of these, the runs added for the analysis of the shells (methods run: r²SCAN+rVV10) used 62 vCPU-minutes.", "Of these, the runs added for the analysis of the Fermi level (methods run: r²SCAN+rVV10) used 45 vCPU-minutes.", "A calculation may also rest on runs that weren't added for it."]}}